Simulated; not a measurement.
{"formula": "Sc6Te2S", "space_group": "C2/m", "property": "magnetic ground state among collinear orders", "method": {"name": "r²SCAN", "program": "dft", "known_error": "On metals with no moment on V to Ni or in an f shell in our tests, it told rightly whether a magnet has a net moment or is an antiferromagnet in 4 of 7, gave moments to 7 of 18 that have no magnetic order, and made weak magnets' moments several times too large. Its competing phases and elements may have used one too. Put on one zero, their energies agreed within 0.13 meV per atom in nine of ten, but about one magnetic run in fifty ended in another state."}, "notes": ["The values leave out spin–orbit coupling."], "structure": {"cell": {"a": 11.464, "b": 3.805, "c": 9.116, "beta": 92.36}, "sites": [["Sc", "4i", 0.0506, 0, 0.2759], ["Sc", "4i", 0.3637, 0, 0.0516], ["Sc", "4i", 0.3646, 0, 0.4578], ["Te", "4i", 0.2486, 0, 0.7501], ["S", "2a", 0, 0, 0]], "relaxed_in": "r²SCAN", "starting_structure": "a guess, made by putting other elements into another crystal's structure, and relaxing or resizing it with learned potentials"}, "values": {"magnetic_order": "none", "kind_of_order_is_decided_in_this_method": true, "net_moment_μB_per_formula_unit": 0.0}, "ground_state": {"method": "r²SCAN", "program": "dft", "energy_above_hull_meV_per_atom": 2}, "notes_on_the_results": {"notes": ["No lower state came from starting with parallel or opposed spins. The first, coarse run had moments, which died in the relaxation."]}}